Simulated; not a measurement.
{"material": "Fm-3m YP(100) on P-4m2 Ga₂AsP(001) [zincblende (100)]", "family": "metals on semiconductors and insulators", "design": {"substrate": "Ga2AsP", "film": "YP", "fit": 1}, "method": "One abrupt interface between two stoichiometric slabs in vacuum, at 0 K, with the film strained to the substrate. Indices are on the axes of each space group's standard setting. Each crystal was relaxed beforehand in r²SCAN+rVV10 in VASP. The learned potential PET-MAD ranked its faces and endings, and with D3 chose the arrangement, and but for magnetic metals and some other magnets set the film's thinning and inner displacements and each slab's far face, which DFT holds as they are. r²SCAN+rVV10 in our DFT code (PAW, 480 eV, dipole correction) relaxed up to 6 Å on each side of the interface, and the same atoms of each slab alone, for up to three pairs of endings. The values are those of the pair with the highest work of separation less the cost of its two cuts, which is the potential's less what the bare slabs gain in DFT. Band edges are those of the unstrained bulk crystals in HSE06, plus any spin–orbit shift from r²SCAN in VASP, lined up by the atoms' potentials in each slab's middle, and followed to the interface along any field there.", "check_against_measurements": {"summary": "The barriers were compared with published measurements on 249 pairs, whatever face was measured and with a pair's two barriers related by its measured gap, and were 0.45 eV off for electrons and 0.53 for holes (root mean square), with the largest misses on wide gaps. Their differences between two substrates under one metal beat predicting none, though for electrons only narrowly without the gaps of over 5 eV, but those between two metals on one substrate didn't: they were 0.44 eV off against 0.38, though 70% of those measured at 0.2 eV or more had the right sign. The works were compared with those of 62 pairs, mostly from liquid drops on ceramics or glass and then raised by 28% (the median by which the solid metals' calculated surface energies exceed their liquids' measured surface tensions), and were 0.76 J/m² too high on average, most of all on nitrides, SiC and diamond, and their differences were worse than predicting none (1.04 against 0.54 J/m²). The dipole is unchecked. Where two metals' barriers were calculated to differ by 0.65 eV or more, the measured difference was typically a third of that, so a ranking of metals is the calculation's, and may not hold in real contacts. The 25 electron barriers that were calculated at 0.6 eV or less, with 1.5 eV or more for holes, were 0.5 eV too low on average. About a fifth of the library was added after this comparison: most of its magnets, ordered alloys and semimetals, every crystal of over 24 atoms, and those with Pr, Nd or a noble gas. Eleven electron barriers with those metals, seven of them Cr's, were then 0.77 eV off, or 0.43 without Cr on BN, which was 2.2 eV too low. Three more were stopped unfinished.", "properties": {"electron barrier": {"bar": "missed, with an error in a change of substrate of 0.63 eV, against a bar of 0.40 and 1.31 for predicting no change", "least_change_taken_as_resolved": "0.65 eV"}, "hole barrier": {"bar": "missed, with an error in a change of substrate of 0.80 eV, against a bar of 0.40 and 1.71 for predicting no change", "least_change_taken_as_resolved": "0.8 eV"}}, "failed": {"a barrier's change between two metals on one substrate": "an error of 0.44 eV, against a bar of 0.40 and 0.38 for predicting no change", "work of separation": "an error in a change of 1.04 J/m², against a bar of 0.45 and 0.54 for predicting no change"}}, "warnings": ["Under this face, Ga₂AsP's ordered cell has planes with unlike shares of As and P, where a random alloy's are alike. So its bare levels and the values belong to this ordering and ending, and needn't be the alloy's.", "Ga₂AsP is a small ordered cell, which stands for a crystal whose mixed atoms are usually disordered. Its gap and band edges may differ from a random one's by a few tenths of an eV.", "Nothing tests how far the two crystals would react in time, or whether this interface could be grown. Other faces, endings or oxygen contents can give very different values."], "caution": "Some of these results are doubtful; see the notes after them.", "substrate": {"formula": "Ga2AsP", "space_group": "P-4m2", "lattice_lengths_A": [3.912, 3.912, 5.561], "face": "(001)", "cells_in_the_ending": 2, "outer_planes_before_relaxing": "Ga, P₂ at 1.3 Å, Ga₂ at 2.7 Å", "on_the_relaxed_bare_face": "each element's outermost atom lies at a depth of 0.0 Å for Ga, 0.2 Å for P and 3.1 Å for As", "hse06_gap_eV": 1.76, "r2scan_rvv10_gap_without_spin_orbit_coupling_eV": 1.45, "spin_orbit_coupling_included": true, "bare_ionisation_energy_eV": 5.09, "bare_electron_affinity_eV": 3.33}, "film": {"formula": "YP", "space_group": "Fm-3m", "lattice_lengths_A": [5.67, 5.67, 5.67], "face": "(100)", "cells_in_the_ending": 1, "outer_planes_before_relaxing": "YP, YP at 2.8 Å", "on_the_relaxed_bare_face": "each element's outermost atom lies at a depth of 0.0 Å for P and 0.1 Å for Y", "note": "The lattice lengths are the unstrained crystal's, and the bare levels the strained film's.", "bare_work_function_eV": 4.01}, "fit": "2 cells of YP(100) on 2 of Ga₂AsP(001), with [010] along [110], in 30.6 Å² and 52 atoms; the film is strained by −2.4% and −2.4% in the plane and +0.6% along its normal", "values": {"electron_barrier_eV": 1.71, "hole_barrier_eV": 0.05, "work_of_separation_J_per_m2": 1.28, "shortest_distance_across_A": 2.75, "interface_dipole_eV": -1.03}, "standard_errors": {"electron_barrier_eV": 0.2, "hole_barrier_eV": 0.2, "interface_dipole_eV": 0.2}, "definitions": {"electron_barrier_eV": "The substrate's conduction edge less the Fermi level.", "hole_barrier_eV": "The Fermi level less the substrate's valence edge.", "work_of_separation_J_per_m2": "The energy to part the interface into two relaxed slabs, with the film still strained.", "shortest_distance_across_A": "The shortest distance between an atom of the substrate and one of the film.", "interface_dipole_eV": "How far joining raises the film's levels against the substrate's, from where a common vacuum level puts them.", "standard_errors": "Rough allowances for tied endings, a field in a slab, charge in r²SCAN's bands or a semimetal's gap on the k-mesh. They aren't statistical, and leave out the method's own error."}, "search": ["the learned potential PET-MAD, with D3's dispersion, relaxed 32 placings of 2 pairs of endings, and has a work of separation of 1.31 J/m² for this one", "Ga₂AsP(001) is made neutral by a partly filled outer plane, and ends, before relaxing and in 2 cells of its face, in Ga, P₂ at 1.3 Å, Ga₂ at 2.7 Å", "YP ends, before relaxing and in one cell of its face, in YP, YP at 2.8 Å", "Ga₂AsP's indices are on its ordered cell's axes, and its (001) is the (100) face of its parent zincblende"], "other_endings": ["in the same DFT with Ga₂AsP ending in Ga, As₂ at 1.4 Å, Ga₂ at 2.9 Å, which ranks 0.11 J/m² behind: electron barrier 1.70 eV, hole barrier 0.06 eV, dipole −0.87 eV and work of separation 1.16 J/m², with a bare ionisation energy of 4.93 eV for Ga₂AsP and P–Ga nearest across (its joined cell's furthest atom, of Ga, moved 0.67 Å; less sure, for charge in r²SCAN's own bands)"], "bonding": "shortest distance across 2.75 Å (P–Ga, the film's atom first); contacts within 1.17 times their covalent radii and 0.7 Å of both atoms' shortest: Y–P 6.5 per nm² at 2.89 Å, Y–Ga 6.5 per nm² at 2.98 Å", "structure": {"cell_A": [[3.912, 3.912, 0.0], [-3.912, 3.912, 0.0], [0.0, 0.0, 48.0]], "symbols": "Ga As As Ga Ga P P Ga Ga As As Ga Ga P P Ga Ga As As Ga Ga P P Ga Ga As As Ga Ga P P Ga Y P Y P Y P Y P Y P Y P Y P Y P Y P Y P", "substrate_atoms": 32, "positions_from_the_learned_potential_A": [[-1.96, 3.92, 7.04], [3.59, 3.92, 7.15], [0.32, 3.92, 7.15], [0.0, 5.87, 8.68], [-0.0, 1.96, 8.68], [-1.96, 5.86, 10.05], [-1.95, 1.96, 10.05], [1.96, 3.91, 11.38], [-1.96, 3.91, 11.38], [0.0, 0.0, 12.82], [0.0, 3.91, 12.82], [0.0, 5.87, 14.26], [0.0, 1.96, 14.26], [1.96, 1.96, 15.6], [1.96, 5.87, 15.6], [1.96, 3.91, 16.95], [-1.96, 3.91, 16.95], [0.0, 0.0, 18.39], [0.0, 3.91, 18.39], [0.0, 5.87, 19.82], [0.0, 1.96, 19.82], [1.96, 1.96, 21.17], [1.96, 5.87, 21.17], [1.96, 3.91, 22.51], [-1.96, 3.91, 22.52], [3.91, 3.91, 23.93], [0.01, 3.91, 23.93], [0.0, 5.86, 25.39], [0.0, 1.95, 25.39], [-1.96, 5.69, 26.73], [-1.96, 2.13, 26.73], [1.97, 3.91, 27.53], [1.95, 5.87, 40.84], [3.91, 3.91, 40.96], [-0.0, 7.82, 38.09], [1.95, 5.86, 38.07], [1.95, 5.86, 35.24], [-0.0, 7.82, 35.24], [3.86, 3.91, 32.39], [-1.96, 1.99, 32.42], [-1.96, 2.07, 29.61], [3.77, 3.91, 29.5], [1.95, 1.95, 40.84], [-0.0, 3.91, 40.96], [-0.0, 3.91, 38.09], [1.95, 1.95, 38.07], [-1.96, 5.86, 35.24], [-0.0, 3.91, 35.24], [0.04, 3.91, 32.39], [-1.96, 5.82, 32.42], [-1.96, 5.74, 29.61], [0.13, 3.91, 29.51]], "relaxed_positions_A": [[-1.96, 3.92, 7.04], [3.59, 3.92, 7.15], [0.32, 3.92, 7.15], [0.0, 5.87, 8.68], [-0.0, 1.96, 8.68], [-1.96, 5.86, 10.05], [-1.95, 1.96, 10.05], [1.96, 3.91, 11.38], [-1.96, 3.91, 11.38], [0.0, 0.0, 12.82], [0.0, 3.91, 12.82], [0.0, 5.87, 14.26], [0.0, 1.96, 14.26], [1.96, 1.96, 15.6], [1.96, 5.87, 15.6], [1.96, 3.91, 16.95], [-1.96, 3.91, 16.95], [0.0, 0.0, 18.39], [0.0, 3.91, 18.39], [0.0, 5.87, 19.82], [0.0, 1.96, 19.82], [1.96, 1.96, 21.17], [1.96, 5.87, 21.17], [1.96, 3.91, 22.5], [-1.96, 3.91, 22.51], [3.91, 3.91, 23.94], [0.01, 3.91, 23.94], [0.0, 5.87, 25.39], [0.0, 1.96, 25.39], [-1.96, 5.68, 26.74], [-1.96, 2.14, 26.74], [1.96, 3.91, 27.46], [1.95, 5.87, 40.89], [3.9, 3.91, 41.02], [-0.01, 7.82, 38.15], [1.95, 5.87, 38.12], [1.95, 5.87, 35.29], [-0.01, 7.82, 35.29], [3.88, 3.91, 32.44], [-1.96, 1.99, 32.45], [-1.96, 2.05, 29.63], [3.8, 3.91, 29.52], [1.95, 1.96, 40.89], [-0.01, 3.91, 41.02], [-0.01, 3.91, 38.15], [1.95, 1.96, 38.12], [-1.96, 5.87, 35.29], [-0.01, 3.91, 35.29], [0.02, 3.91, 32.44], [-1.96, 5.83, 32.45], [-1.96, 5.77, 29.63], [0.1, 3.91, 29.52]], "largest_force_eV_per_A": 0.021}, "notes_on_the_results": {"known_limit": "Against measurements of liquid metals on crystals with a gap, this method's works of separation did worse than predicting no change. They are those of ideal, clean faces, and can be many times the measured ones, above all on diamond, SiC and nitrides. ", "warnings": ["Ga₂AsP's bare levels, and so the dipole, are those of its partly filled plane, and may be far from a real surface's. So may the line-up, where the crystals hardly bond.", "The Fermi level has reached r²SCAN's own valence band, whose carriers hold it back, so the barriers are less sure. The edges are read just behind the relaxed atoms.", "YP has few states at its Fermi level, which its faces, strain or doping can therefore move, and it's calculated without spin–orbit coupling."]}, "run_times": ["structure search with the learned potential PET-MAD and D3 (52 atoms): 104 s on 16 vCPUs (AMD EPYC).", "r²SCAN+rVV10 potentials and edges of a bulk crystal in our DFT code (4 atoms): 7 s on 16 vCPUs (Intel Xeon).", "HSE06 band edges of a bulk crystal in our DFT code (4 atoms): 6 s on 16 vCPUs (AMD EPYC).", "r²SCAN+rVV10 relaxation of a slab in our DFT code, 5 runs (20 to 52 atoms): 16 to 147 s each on 16 vCPUs (Intel Xeon).", "r²SCAN+rVV10 single point of a slab in our DFT code, 2 runs (52 atoms): 172 to 227 s each on 60 vCPUs (Intel Xeon).", "r²SCAN+rVV10 single point of a slab in our DFT code, 3 runs (20 to 32 atoms): 63 to 189 s each on 16 vCPUs (Intel Xeon)."]}